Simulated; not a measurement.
{"material": "Fm-3m MgS(100) on R-3m NaLuS₂(10-14)", "family": "junctions of semiconductors and insulators", "design": {"substrate": "NaLuS2", "film": "MgS", "fit": 1}, "method": "One abrupt interface between two stoichiometric slabs in vacuum, at 0 K, with the film strained to the substrate. Each crystal was relaxed beforehand in r²SCAN+rVV10 in VASP. The learned potential PET-MAD ranked its faces and endings, and with D3 chose the arrangement, and but for a ferromagnet set the film's thinning and inner displacements and each slab's far face, which DFT holds as they are. r²SCAN+rVV10 in our DFT code (PAW, 480 eV, dipole correction) relaxed up to 6 Å on each side of the interface, and the same atoms of each slab alone, for up to three pairs of endings. The values are those of the pair with the highest work of separation less what its two cuts cost in the potential. Band edges are those of the unstrained bulk crystals in HSE06, plus any spin–orbit shift from r²SCAN in VASP, lined up by the atoms' potentials in each slab's middle, and followed to the interface along any field there.", "check_against_measurements": {"summary": "The valence offsets were compared with published measurements on 103 pairs, whatever face was measured, and the conduction offsets on 40, many of them derived from measured gaps. They were 0.91 and 0.93 eV off (root mean square). Half of the valence offsets were within 0.38 eV, but 19 missed by over 1 eV, and the worst by 3.9 eV. Sorted afterwards, those with a face that is said to be made neutral by a partly filled plane, or with a warning of a field, did no better than predicting no change, and those with a gap of over 6 eV were about 1.2 eV off. The work and the dipole are unchecked. About a fifth of the library was added after this comparison: most of its magnets, ordered alloys and semimetals, every crystal of over 24 atoms, and those with Pr, Nd or a noble gas.", "properties": {"valence offset": {"bar": "missed, with a mean error in a change of 0.92 eV, against a bar of 0.35 and 1.76 for predicting no change", "least_change_taken_as_resolved": "0.95 eV"}, "conduction offset": {"bar": "missed, with a mean error in a change of 0.70 eV, against a bar of 0.35 and 1.42 for predicting no change", "least_change_taken_as_resolved": "0.95 eV"}}}, "known_limit": "Where our DFT code holds a lanthanide's 4f shell in the core, it uses pslibrary's PAW files with an added f projector. That projector was set by agreement with VASP, so a repeat in VASP isn't wholly independent. Our DFT code often warns that a k-mesh, which is shifted off Γ, lacks the crystal's symmetry. For 107 bulk crystals with that warning, the HSE06 gaps were within 0.1 eV of VASP's. Its effect on the slabs is untested.", "warnings": ["The 4f electrons of Lu are held in the core, as for a trivalent atom.", "Nothing tests whether the two crystals would react, or whether this interface could be grown. Other faces, endings or oxygen contents can give very different values."], "substrate": {"formula": "NaLuS2", "space_group": "R-3m", "lattice_lengths_A": [3.865, 3.865, 19.616], "face": "(10-14)", "cells_in_the_ending": 1, "outer_planes_before_relaxing": "NaLuS₂, NaLuS₂ at 2.9 Å", "hse06_gap_eV": 3.25, "spin_orbit_coupling_included": true, "bare_ionisation_energy_eV": 5.74, "bare_electron_affinity_eV": 2.49}, "film": {"formula": "MgS", "space_group": "Fm-3m", "lattice_lengths_A": [5.18, 5.18, 5.18], "face": "(100)", "cells_in_the_ending": 1, "outer_planes_before_relaxing": "MgS, MgS at 2.6 Å", "hse06_gap_eV": 3.83, "spin_orbit_coupling_included": false, "bare_ionisation_energy_eV": 5.99, "bare_electron_affinity_eV": 2.16}, "fit": "9 cells of MgS(100) on 4 of NaLuS₂(10-14), with [01-1] along [4-40-1], in 122.4 Å² and 238 atoms; the film is strained by +1.9% and −0.5% in the plane and −0.2% along its normal", "values": {"valence_offset_eV": -0.26, "conduction_offset_eV": 0.33, "work_of_separation_J_per_m2": 0.34, "shortest_distance_across_A": 2.8, "interface_dipole_eV": -0.01, "alignment": "straddling (type I), with the lower conduction edge in NaLuS₂ and the higher valence edge in NaLuS₂"}, "standard_errors": {}, "definitions": {"valence_offset_eV": "The film's valence edge less the substrate's.", "conduction_offset_eV": "The film's conduction edge less the substrate's.", "work_of_separation_J_per_m2": "The energy to part the interface into two relaxed slabs, with the film still strained.", "shortest_distance_across_A": "The shortest distance between an atom of the substrate and one of the film.", "interface_dipole_eV": "How far joining raises the film's levels against the substrate's, from where a common vacuum level puts them."}, "search": ["the learned potential PET-MAD, with D3's dispersion, relaxed 32 placings, and has a work of separation of 0.39 J/m² for this one", "NaLuS₂ ends, before relaxing and in one cell of its face, in NaLuS₂, NaLuS₂ at 2.9 Å", "MgS ends, before relaxing and in one cell of its face, in MgS, MgS at 2.6 Å"], "other_endings": [], "bonding": "shortest distance across 2.80 Å (Mg–S, the film's atom first); contacts within 1.17 times their covalent radii and 0.7 Å of both atoms' shortest: Mg–S 1.6 per nm² at 2.80–2.83 Å, S–Lu 0.8 per nm² at 3.00 Å, S–Na 0.8 per nm² at 3.11 Å, Mg–Na 0.8 per nm² at 3.50 Å, Mg–Lu 1.6 per nm² at 3.73–3.84 Å", "structure": {"cell_A": [[7.73, 7.917, 0.0], [-7.73, 7.917, 0.0], [0.0, 0.0, 50.4]], "symbols": "S Na Lu S S Na Lu S S Na Lu S S Na Lu S S Na Lu S S Na Lu S S Na Lu S S Na Lu S S Na Lu S S Na Lu S S Na Lu S S Na Lu S S Na Lu S S Na Lu S S Na Lu S S Na Lu S S Na Lu S S Na Lu S S Na Lu S S Na Lu S S Na Lu S S Na Lu S S Na Lu S S Na Lu S S Na Lu S S Na Lu S S Na Lu S S Na Lu S Mg S Mg S Mg S Mg S Mg S Mg S Mg S Mg S Mg S Mg S Mg S Mg S Mg S Mg S Mg S Mg S Mg S Mg S Mg S Mg S Mg S Mg S Mg S Mg S Mg S Mg S Mg S Mg S Mg S Mg S Mg S Mg S Mg S Mg S Mg S Mg S Mg S Mg S Mg S Mg S Mg S Mg S Mg S Mg S Mg S Mg S Mg S Mg S Mg S Mg S Mg S Mg S Mg S Mg S Mg S Mg S Mg S Mg S Mg S Mg S Mg S Mg S Mg S", "substrate_atoms": 112, "positions_from_the_learned_potential_A": [[5.8, 6.63, 7.43], [0.0, 12.44, 7.55], [0.0, 8.36, 7.76], [-1.93, 10.25, 7.66], [0.0, 8.5, 10.33], [5.8, 6.38, 10.31], [-1.93, 10.38, 10.33], [0.0, 12.22, 10.43], [-1.93, 10.39, 13.02], [0.0, 8.29, 13.11], [0.0, 12.24, 13.11], [5.8, 6.18, 13.2], [0.0, 12.28, 15.79], [-1.93, 10.17, 15.88], [5.8, 6.21, 15.88], [0.0, 8.06, 15.97], [5.8, 6.25, 18.55], [0.0, 12.06, 18.64], [0.0, 8.1, 18.64], [-1.93, 9.95, 18.73], [-0.01, 8.12, 21.32], [5.84, 6.04, 21.46], [-1.94, 9.96, 21.42], [-0.01, 11.84, 21.47], [-1.98, 10.05, 24.05], [-3.87, 7.88, 24.27], [3.87, 4.04, 24.04], [-1.86, 13.68, 24.45], [1.94, 6.63, 7.43], [3.87, 4.53, 7.55], [-3.86, 8.36, 7.76], [1.93, 2.33, 7.66], [-3.86, 8.5, 10.33], [1.93, 6.38, 10.31], [1.93, 2.47, 10.33], [3.87, 4.3, 10.43], [1.93, 2.48, 13.02], [-3.86, 8.29, 13.11], [3.86, 4.33, 13.11], [1.93, 6.18, 13.2], [3.86, 4.36, 15.79], [1.93, 2.26, 15.88], [1.93, 6.21, 15.88], [-3.86, 8.06, 15.97], [1.93, 6.25, 18.55], [3.86, 4.14, 18.64], [-3.86, 8.1, 18.64], [1.93, 2.03, 18.73], [-3.86, 8.13, 21.31], [1.89, 6.05, 21.45], [1.94, 2.04, 21.42], [3.87, 3.98, 21.48], [1.98, 2.14, 24.05], [0.01, 15.78, 24.19], [-0.01, 4.0, 24.06], [1.87, 5.77, 24.46], [-5.79, 6.63, 7.43], [-3.86, 4.53, 7.55], [3.87, 8.36, 7.76], [1.93, 10.25, 7.66], [3.87, 8.5, 10.33], [-5.8, 6.38, 10.31], [1.93, 10.38, 10.33], [-3.86, 4.3, 10.43], [1.93, 10.39, 13.02], [3.86, 8.29, 13.11], [-3.86, 4.33, 13.11], [-5.8, 6.18, 13.2], [-3.86, 4.36, 15.79], [1.93, 10.17, 15.88], [-5.8, 6.21, 15.88], [3.86, 8.06, 15.97], [-5.8, 6.25, 18.55], [-3.86, 4.14, 18.64], [3.86, 8.1, 18.64], [1.93, 9.95, 18.73], [3.87, 8.1, 21.33], [-5.76, 6.0, 21.43], [1.93, 9.97, 21.43], [3.87, 11.78, 21.47], [1.88, 10.01, 24.1], [-0.01, 7.86, 24.19], [0.01, 11.9, 24.07], [1.97, 13.65, 24.17], [-1.93, 6.63, 7.43], [0.0, 4.53, 7.55], [0.0, 0.44, 7.76], [-1.93, 2.33, 7.66], [0.0, 0.58, 10.33], [-1.93, 6.38, 10.31], [-1.93, 2.47, 10.33], [0.0, 4.3, 10.43], [-1.93, 2.48, 13.02], [-0.0, 0.37, 13.11], [0.0, 4.33, 13.11], [-1.93, 6.18, 13.2], [0.0, 4.36, 15.79], [-1.93, 2.26, 15.88], [-1.93, 6.21, 15.88], [-0.0, 0.15, 15.97], [-1.93, 6.25, 18.55], [0.0, 4.14, 18.64], [-0.0, 0.18, 18.64], [-1.93, 2.03, 18.73], [0.01, 0.2, 21.32], [-1.98, 6.0, 21.43], [-1.93, 2.05, 21.43], [0.01, 3.92, 21.46], [-1.87, 2.1, 24.1], [3.86, 7.86, 24.14], [3.87, 11.86, 24.18], [-1.97, 5.74, 24.18], [-3.84, 11.05, 42.79], [1.32, 3.13, 42.97], [1.32, 3.13, 40.37], [1.32, 5.77, 40.29], [-1.26, 3.13, 37.73], [1.32, 3.13, 37.73], [1.32, 3.13, 35.15], [-6.41, 8.41, 35.15], [-1.26, 3.13, 32.56], [1.32, 3.13, 32.56], [1.29, 3.17, 29.94], [-1.3, 3.12, 29.98], [-1.31, 3.1, 27.49], [1.26, 3.1, 27.3], [-1.26, 13.69, 42.79], [3.89, 5.77, 42.97], [3.9, 5.77, 40.37], [3.9, 8.4, 40.29], [1.32, 5.77, 37.73], [3.9, 5.77, 37.73], [3.9, 5.77, 35.15], [-3.83, 11.05, 35.15], [1.32, 5.77, 32.56], [3.9, 5.77, 32.56], [3.89, 5.73, 29.97], [1.34, 5.76, 29.97], [1.36, 5.77, 27.23], [3.89, 5.67, 27.39], [-6.41, 8.41, 42.79], [6.47, 8.41, 42.97], [6.47, 8.41, 40.37], [-1.26, 3.13, 40.29], [3.9, 8.41, 37.73], [6.47, 8.41, 37.73], [6.47, 8.41, 35.15], [-1.26, 13.69, 35.15], [3.9, 8.41, 32.56], [6.47, 8.41, 32.56], [6.47, 8.37, 29.95], [3.89, 8.45, 30.0], [3.89, 8.32, 27.57], [6.42, 8.41, 27.32], [-1.26, 8.41, 42.79], [-3.83, 8.41, 42.97], [-3.83, 8.41, 40.37], [-3.83, 11.04, 40.29], [-6.41, 8.41, 37.73], [-3.83, 8.41, 37.73], [-3.83, 8.41, 35.15], [-3.83, 5.77, 35.15], [-6.41, 8.41, 32.56], [-3.83, 8.41, 32.56], [-3.83, 8.38, 29.97], [-6.41, 8.44, 30.01], [-6.42, 8.4, 27.55], [-3.83, 8.4, 27.28], [1.32, 11.05, 42.79], [-1.26, 11.04, 42.97], [-1.26, 11.05, 40.37], [-1.26, 13.68, 40.29], [-3.83, 11.05, 37.73], [-1.26, 11.05, 37.73], [-1.26, 11.05, 35.15], [-1.26, 8.41, 35.15], [-3.83, 11.05, 32.56], [-1.26, 11.05, 32.56], [-1.23, 11.09, 29.94], [-3.83, 11.01, 30.01], [-3.83, 10.97, 27.58], [-1.19, 11.02, 27.29], [-3.84, 5.77, 42.79], [1.32, 13.68, 42.97], [1.32, 13.69, 40.37], [-6.41, 8.4, 40.29], [-1.26, 13.69, 37.73], [1.32, 13.69, 37.73], [1.32, 13.69, 35.15], [1.32, 11.05, 35.15], [-1.26, 13.69, 32.56], [1.32, 13.69, 32.56], [1.28, 13.69, 29.96], [-1.28, 13.68, 29.97], [-1.31, 13.69, 27.23], [1.27, 13.72, 27.44], [1.32, 5.77, 42.79], [-1.26, 5.77, 42.97], [-1.26, 5.77, 40.37], [-1.26, 8.4, 40.29], [-3.83, 5.77, 37.73], [-1.26, 5.77, 37.73], [-1.26, 5.77, 35.15], [-1.26, 3.13, 35.15], [-3.83, 5.77, 32.56], [-1.26, 5.77, 32.56], [-1.22, 5.77, 29.96], [-3.83, 5.77, 29.98], [-3.84, 5.82, 27.46], [-1.21, 5.79, 27.44], [3.89, 8.41, 42.79], [1.32, 8.41, 42.97], [1.32, 8.41, 40.37], [1.32, 11.04, 40.29], [-1.26, 8.41, 37.73], [1.32, 8.41, 37.73], [1.32, 8.41, 35.15], [1.32, 5.77, 35.15], [-1.26, 8.41, 32.56], [1.32, 8.41, 32.56], [1.32, 8.37, 29.95], [-1.26, 8.44, 30.01], [-1.25, 8.4, 27.54], [1.36, 8.41, 27.33], [-1.26, 3.13, 42.79], [3.89, 11.04, 42.97], [3.9, 11.05, 40.37], [-3.83, 5.77, 40.29], [1.32, 11.05, 37.73], [3.9, 11.05, 37.73], [3.9, 11.05, 35.15], [3.9, 8.41, 35.15], [1.32, 11.05, 32.56], [3.9, 11.05, 32.56], [3.89, 11.09, 30.03], [1.36, 11.03, 29.98], [1.37, 11.02, 27.49], [3.89, 11.17, 27.05]], "relaxed_positions_A": [[5.8, 6.63, 7.43], [0.0, 12.44, 7.55], [0.0, 8.36, 7.76], [-1.93, 10.25, 7.66], [0.0, 8.5, 10.33], [5.8, 6.38, 10.31], [-1.93, 10.38, 10.33], [0.0, 12.22, 10.43], [-1.93, 10.39, 13.02], [0.0, 8.29, 13.11], [0.0, 12.24, 13.11], [5.8, 6.18, 13.2], [0.0, 12.28, 15.79], [-1.93, 10.17, 15.88], [5.8, 6.21, 15.88], [0.0, 8.06, 15.97], [5.8, 6.25, 18.55], [0.0, 12.06, 18.64], [0.0, 8.1, 18.64], [-1.93, 9.95, 18.73], [-0.01, 8.13, 21.31], [5.84, 6.05, 21.44], [-1.94, 9.96, 21.4], [-0.01, 11.83, 21.46], [-1.98, 10.07, 24.04], [-3.87, 7.88, 24.26], [3.87, 4.03, 24.02], [-1.87, 13.68, 24.47], [1.94, 6.63, 7.43], [3.87, 4.53, 7.55], [-3.86, 8.36, 7.76], [1.93, 2.33, 7.66], [-3.86, 8.5, 10.33], [1.93, 6.38, 10.31], [1.93, 2.47, 10.33], [3.87, 4.3, 10.43], [1.93, 2.48, 13.02], [-3.86, 8.29, 13.11], [3.86, 4.33, 13.11], [1.93, 6.18, 13.2], [3.86, 4.36, 15.79], [1.93, 2.26, 15.88], [1.93, 6.21, 15.88], [-3.86, 8.06, 15.97], [1.93, 6.25, 18.55], [3.86, 4.14, 18.64], [-3.86, 8.1, 18.64], [1.93, 2.03, 18.73], [-3.87, 8.14, 21.3], [1.9, 6.05, 21.43], [1.94, 2.04, 21.4], [3.86, 3.97, 21.46], [1.97, 2.15, 24.04], [0.01, 15.79, 24.19], [-0.01, 4.0, 24.03], [1.88, 5.76, 24.48], [-5.79, 6.63, 7.43], [-3.86, 4.53, 7.55], [3.87, 8.36, 7.76], [1.93, 10.25, 7.66], [3.87, 8.5, 10.33], [-5.8, 6.38, 10.31], [1.93, 10.38, 10.33], [-3.86, 4.3, 10.43], [1.93, 10.39, 13.02], [3.86, 8.29, 13.11], [-3.86, 4.33, 13.11], [-5.8, 6.18, 13.2], [-3.86, 4.36, 15.79], [1.93, 10.17, 15.88], [-5.8, 6.21, 15.88], [3.86, 8.06, 15.97], [-5.8, 6.25, 18.55], [-3.86, 4.14, 18.64], [3.86, 8.1, 18.64], [1.93, 9.95, 18.73], [3.86, 8.11, 21.33], [-5.76, 6.01, 21.42], [1.94, 9.97, 21.42], [3.86, 11.78, 21.48], [1.88, 10.03, 24.09], [-0.01, 7.87, 24.18], [0.01, 11.91, 24.04], [1.96, 13.64, 24.18], [-1.93, 6.63, 7.43], [0.0, 4.53, 7.55], [0.0, 0.44, 7.76], [-1.93, 2.33, 7.66], [0.0, 0.58, 10.33], [-1.93, 6.38, 10.31], [-1.93, 2.47, 10.33], [0.0, 4.3, 10.43], [-1.93, 2.48, 13.02], [0.0, 0.37, 13.11], [0.0, 4.33, 13.11], [-1.93, 6.18, 13.2], [0.0, 4.36, 15.79], [-1.93, 2.26, 15.88], [-1.93, 6.21, 15.88], [0.0, 0.15, 15.97], [-1.93, 6.25, 18.55], [0.0, 4.14, 18.64], [0.0, 0.18, 18.64], [-1.93, 2.03, 18.73], [0.01, 0.22, 21.31], [-1.97, 6.01, 21.42], [-1.94, 2.05, 21.42], [0.01, 3.91, 21.45], [-1.88, 2.11, 24.09], [3.86, 7.86, 24.13], [3.87, 11.86, 24.17], [-1.97, 5.73, 24.18], [-3.83, 11.05, 42.84], [1.33, 3.13, 43.03], [1.33, 3.14, 40.42], [1.33, 5.77, 40.35], [-1.25, 3.14, 37.79], [1.33, 3.14, 37.79], [1.33, 3.14, 35.2], [-6.4, 8.41, 35.2], [-1.25, 3.14, 32.62], [1.33, 3.14, 32.62], [1.3, 3.18, 29.98], [-1.29, 3.12, 30.03], [-1.3, 3.13, 27.54], [1.27, 3.12, 27.36], [-1.25, 13.69, 42.84], [3.9, 5.77, 43.03], [3.9, 5.77, 40.42], [3.9, 8.41, 40.35], [1.33, 5.77, 37.79], [3.9, 5.77, 37.79], [3.9, 5.77, 35.2], [-3.83, 11.05, 35.2], [1.33, 5.77, 32.62], [3.9, 5.77, 32.62], [3.9, 5.75, 30.01], [1.35, 5.77, 30.03], [1.37, 5.78, 27.23], [3.9, 5.7, 27.45], [-6.4, 8.41, 42.84], [6.48, 8.41, 43.03], [6.48, 8.41, 40.42], [-1.25, 3.13, 40.35], [3.9, 8.41, 37.79], [6.48, 8.41, 37.79], [6.48, 8.41, 35.2], [-1.25, 13.69, 35.2], [3.9, 8.41, 32.62], [6.48, 8.41, 32.62], [6.48, 8.37, 29.98], [3.9, 8.46, 30.04], [3.9, 8.35, 27.6], [6.44, 8.42, 27.36], [-1.25, 8.41, 42.84], [-3.83, 8.41, 43.03], [-3.83, 8.41, 40.42], [-3.83, 11.05, 40.35], [-6.4, 8.41, 37.79], [-3.83, 8.41, 37.79], [-3.83, 8.41, 35.2], [-3.83, 5.77, 35.2], [-6.4, 8.41, 32.62], [-3.83, 8.41, 32.62], [-3.83, 8.39, 30.01], [-6.4, 8.45, 30.06], [-6.42, 8.41, 27.58], [-3.83, 8.42, 27.32], [1.32, 11.05, 42.84], [-1.25, 11.05, 43.03], [-1.25, 11.05, 40.42], [-1.25, 13.69, 40.35], [-3.83, 11.05, 37.79], [-1.25, 11.05, 37.79], [-1.25, 11.05, 35.2], [-1.25, 8.41, 35.2], [-3.83, 11.05, 32.62], [-1.25, 11.05, 32.62], [-1.22, 11.1, 29.98], [-3.83, 11.01, 30.06], [-3.83, 11.0, 27.63], [-1.2, 11.04, 27.34], [-3.83, 5.78, 42.84], [1.33, 13.69, 43.03], [1.33, 13.69, 40.42], [-6.4, 8.41, 40.35], [-1.25, 13.69, 37.79], [1.33, 13.69, 37.79], [1.33, 13.69, 35.2], [1.33, 11.05, 35.2], [-1.25, 13.69, 32.62], [1.33, 13.69, 32.62], [1.28, 13.7, 30.01], [-1.28, 13.69, 30.02], [-1.3, 13.7, 27.24], [1.28, 13.72, 27.49], [1.32, 5.78, 42.84], [-1.25, 5.77, 43.03], [-1.25, 5.77, 40.42], [-1.25, 8.41, 40.35], [-3.83, 5.77, 37.79], [-1.25, 5.77, 37.79], [-1.25, 5.77, 35.2], [-1.25, 3.14, 35.2], [-3.83, 5.77, 32.62], [-1.25, 5.77, 32.62], [-1.21, 5.78, 30.01], [-3.83, 5.77, 30.03], [-3.83, 5.82, 27.51], [-1.21, 5.8, 27.49], [3.9, 8.41, 42.84], [1.33, 8.41, 43.03], [1.33, 8.41, 40.42], [1.33, 11.05, 40.35], [-1.25, 8.41, 37.79], [1.33, 8.41, 37.79], [1.33, 8.41, 35.2], [1.33, 5.77, 35.2], [-1.25, 8.41, 32.62], [1.33, 8.41, 32.62], [1.32, 8.37, 29.98], [-1.25, 8.45, 30.06], [-1.24, 8.41, 27.58], [1.36, 8.42, 27.37], [-1.25, 3.14, 42.84], [3.9, 11.05, 43.03], [3.9, 11.05, 40.42], [-3.83, 5.77, 40.35], [1.33, 11.05, 37.79], [3.9, 11.05, 37.79], [3.9, 11.05, 35.2], [3.9, 8.41, 35.2], [1.33, 11.05, 32.62], [3.9, 11.05, 32.62], [3.9, 11.09, 30.06], [1.36, 11.04, 30.03], [1.36, 11.05, 27.54], [3.9, 11.17, 27.09]], "largest_force_eV_per_A": 0.041}, "run_times": ["structure search with the learned potential PET-MAD and D3 (238 atoms): 236 s on 16 vCPUs (AMD EPYC).", "r²SCAN+rVV10 potentials and edges of a bulk crystal in our DFT code (4 atoms): 4 s on 16 vCPUs (AMD EPYC).", "HSE06 band edges of a bulk crystal in our DFT code (4 atoms): 17 s on 16 vCPUs (AMD EPYC).", "r²SCAN+rVV10 potentials and edges of a bulk crystal in our DFT code (2 atoms): 3 s on 16 vCPUs (AMD EPYC).", "HSE06 band edges of a bulk crystal in our DFT code (2 atoms): 4 s on 16 vCPUs (AMD EPYC).", "r²SCAN+rVV10 relaxation of a slab in our DFT code, 2 runs (112 to 238 atoms): 166 to 2,062 s each on 16 vCPUs (AMD EPYC).", "r²SCAN+rVV10 single point of a slab in our DFT code, 2 runs (112 to 238 atoms): 70 to 846 s each on 16 vCPUs (AMD EPYC).", "r²SCAN+rVV10 relaxation of a slab in our DFT code (126 atoms): 63 s on 16 vCPUs (Intel Xeon).", "r²SCAN+rVV10 single point of a slab in our DFT code (126 atoms): 29 s on 16 vCPUs (AMD EPYC)."]}